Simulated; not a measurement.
{"formula": "Sr5Sn2Te2", "space_group": "Cmce", "property": "Bader charges", "method": {"name": "r²SCAN+rVV10, with Bader's analysis of the density", "program": "our DFT code", "known_error": "In our tests on over 100 crystals, our DFT code's and VASP's mean charges of an element differed by 0.01 e in the median, and by about 0.3 e at most, in perchlorates, where our DFT code's match a calculation with all the electrons."}, "notes": ["Sites are numbered by element in the order of the structure's list, and are given only where an element's atoms differ by 0.05 e or more.", "A Bader charge is not an oxidation state: in a salt it's usually smaller, and in an alloy it also counts how the atoms share the space.", "Our own script averages the atoms' charges, and gives any maximum of the density on a bond between two like atoms of a non-metal or metalloid to those atoms.", "The values leave out spin–orbit coupling.", "The remaining notes are on the crystal's structure and ground state.", "Without spin–orbit coupling, a narrow gap in r²SCAN+rVV10 of a compound of Sb, Te, Hg or Tl can be too wide as well as too narrow."], "values": {"mean_charges_e": {"Sr": 1.37, "Sn": -1.88, "Te": -1.55}, "charges_of_unlike_sites_e": {"Sr1": 1.32, "Sr2": 1.38}, "mean_basin_volumes_Å3": {"Sr": 21.9, "Sn": 50.3, "Te": 54.0}}, "structure": {"cell": {"a": 16.917, "b": 8.662, "c": 8.679}, "sites": [["Sr", "4a", 0, 0, 0], ["Sr", "16g", 0.1355, 0.1706, 0.3324], ["Sn", "8f", 0, 0.1219, 0.6219], ["Te", "8d", 0.2048, 0, 0]], "relaxed_in": "r²SCAN+rVV10", "starting_structure": "a guess, made by putting other elements into another crystal's structure, and relaxing or resizing it with learned potentials"}, "ground_state": {"method": "r²SCAN+rVV10", "program": "our DFT code", "energy_above_hull_meV_per_atom": 0, "magnetic_order": "none"}, "run_times": {"this_property": ["Our DFT code, r²SCAN+rVV10 single point with Bader charges (18 atoms, 72 k-points): 16 s on 16 vCPUs (AMD EPYC)."]}}